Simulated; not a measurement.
{"material": "Fm-3m TiC(100) on I4/mmm Nd₂O₂Te(103)", "family": "metals on semiconductors and insulators", "design": {"substrate": "Nd2O2Te", "film": "TiC", "fit": 1}, "method": "One abrupt interface between two stoichiometric slabs in vacuum, at 0 K, with the film strained to the substrate. Indices are on the axes of each space group's standard setting. Each crystal was relaxed beforehand in r²SCAN+rVV10 in VASP. The learned potential PET-MAD ranked its faces and endings, and with D3 chose the arrangement, and but for magnetic metals and some other magnets set the film's thinning and inner displacements and each slab's far face, which DFT holds as they are. r²SCAN+rVV10 in our DFT code (PAW, 480 eV, dipole correction) relaxed up to 6 Å on each side of the interface, and the same atoms of each slab alone, for up to three pairs of endings. The values are those of the pair with the highest work of separation less the cost of its two cuts, which is the potential's less what the bare slabs gain in DFT. Band edges are those of the unstrained bulk crystals in HSE06, plus any spin–orbit shift from r²SCAN in VASP, lined up by the atoms' potentials in each slab's middle, and followed to the interface along any field there.", "check_against_measurements": {"summary": "The barriers were compared with published measurements on 249 pairs, whatever face was measured and with a pair's two barriers related by its measured gap, and were 0.45 eV off for electrons and 0.53 for holes (root mean square), with the largest misses on wide gaps. Their differences between two substrates under one metal beat predicting none, though for electrons only narrowly without the gaps of over 5 eV, but those between two metals on one substrate didn't: they were 0.44 eV off against 0.38, though 70% of those measured at 0.2 eV or more had the right sign. The works were compared with those of 62 pairs, mostly from liquid drops on ceramics or glass and then raised by 28% (the median by which the solid metals' calculated surface energies exceed their liquids' measured surface tensions), and were 0.76 J/m² too high on average, most of all on nitrides, SiC and diamond, and their differences were worse than predicting none (1.04 against 0.54 J/m²). The dipole is unchecked. Where two metals' barriers were calculated to differ by 0.65 eV or more, the measured difference was typically a third of that, so a ranking of metals is the calculation's, and may not hold in real contacts. The 25 electron barriers that were calculated at 0.6 eV or less, with 1.5 eV or more for holes, were 0.5 eV too low on average. About a fifth of the library was added after this comparison: most of its magnets, ordered alloys and semimetals, every crystal of over 24 atoms, and those with Pr, Nd or a noble gas. Eleven electron barriers with those metals, seven of them Cr's, were then 0.77 eV off, or 0.43 without Cr on BN, which was 2.2 eV too low. Three more were stopped unfinished.", "properties": {"electron barrier": {"bar": "missed, with an error in a change of substrate of 0.63 eV, against a bar of 0.40 and 1.31 for predicting no change", "least_change_taken_as_resolved": "0.65 eV"}, "hole barrier": {"bar": "missed, with an error in a change of substrate of 0.80 eV, against a bar of 0.40 and 1.71 for predicting no change", "least_change_taken_as_resolved": "0.8 eV"}}, "failed": {"a barrier's change between two metals on one substrate": "an error of 0.44 eV, against a bar of 0.40 and 0.38 for predicting no change", "work of separation": "an error in a change of 1.04 J/m², against a bar of 0.45 and 0.54 for predicting no change"}}, "warnings": ["The 4f electrons of Nd are held in the core, as for a trivalent atom, by pslibrary's PAW files with an added f projector that was set by agreement with VASP.", "In real Nd₂O₂Te, 4f levels can lie inside this gap, which may then be narrower, and neither code has them.", "Nothing tests how far the two crystals would react in time, or whether this interface could be grown. Other faces, endings or oxygen contents can give very different values."], "caution": "Some of these results are doubtful; see the notes after them.", "substrate": {"formula": "Nd2O2Te", "space_group": "I4/mmm", "lattice_lengths_A": [4.046, 4.046, 12.863], "face": "(103)", "cells_in_the_ending": 1, "outer_planes_before_relaxing": "O, Nd₂Te at 0.7 Å, O at 1.5 Å, O at 2.9 Å", "on_the_relaxed_bare_face": "each element's outermost atom lies at a depth of 0.0 Å for O, 0.7 Å for Te and 0.7 Å for Nd", "hse06_gap_eV": 2.17, "r2scan_rvv10_gap_without_spin_orbit_coupling_eV": 1.97, "spin_orbit_coupling_included": true, "bare_ionisation_energy_eV": 4.5, "bare_electron_affinity_eV": 2.33}, "film": {"formula": "TiC", "space_group": "Fm-3m", "lattice_lengths_A": [4.326, 4.326, 4.326], "face": "(100)", "cells_in_the_ending": 1, "outer_planes_before_relaxing": "TiC, TiC at 2.2 Å", "on_the_relaxed_bare_face": "each element's outermost atom lies at a depth of 0.0 Å for C and 0.1 Å for Ti", "note": "The lattice lengths are the unstrained crystal's, and the bare levels the strained film's.", "bare_work_function_eV": 4.61}, "fit": "12 cells of TiC(100) on 3 of Nd₂O₂Te(103), with [051] along [3-3-1], in 107.3 Å² and 249 atoms; the film is strained by −0.8% and −3.6% in the plane and +1.2% along its normal", "values": {"electron_barrier_eV": 1.7, "hole_barrier_eV": 0.47, "work_of_separation_J_per_m2": 0.96, "shortest_distance_across_A": 1.99, "interface_dipole_eV": 0.58}, "standard_errors": {}, "definitions": {"electron_barrier_eV": "The substrate's conduction edge less the Fermi level.", "hole_barrier_eV": "The Fermi level less the substrate's valence edge.", "work_of_separation_J_per_m2": "The energy to part the interface into two relaxed slabs, with the film still strained.", "shortest_distance_across_A": "The shortest distance between an atom of the substrate and one of the film.", "interface_dipole_eV": "How far joining raises the film's levels against the substrate's, from where a common vacuum level puts them."}, "search": ["the learned potential PET-MAD, with D3's dispersion, relaxed 32 placings, and has a work of separation of 1.09 J/m² for this one", "Nd₂O₂Te ends, before relaxing and in one cell of its face, in O, Nd₂Te at 0.7 Å, O at 1.5 Å, O at 2.9 Å", "TiC ends, before relaxing and in one cell of its face, in TiC, TiC at 2.2 Å", "the potential has no spin, and was given La in place of Nd"], "other_endings": [], "bonding": "shortest distance across 1.99 Å (Ti–O, the film's atom first); contacts within 1.17 times their covalent radii and 0.7 Å of both atoms' shortest: Ti–O 2.8 per nm² at 1.99–2.26 Å, C–Nd 3.7 per nm² at 2.90–3.03 Å, Ti–Te 2.8 per nm² at 3.15–3.33 Å, Ti–Nd 4.7 per nm² at 3.27–3.67 Å", "structure": {"cell_A": [[-6.068, -8.842, 0.0], [6.068, -8.842, 0.0], [0.0, 0.0, 46.08]], "symbols": "O Nd Te Nd O O Nd Te Nd O O Nd Te Nd O O Nd Te Nd O O Nd Te Nd O O Nd Te Nd O O Nd Te Nd O O Nd Te Nd O O Nd Te Nd O O Nd Te Nd O O Nd Te Nd O O Nd Te Nd O O Nd Te Nd O O Nd Te Nd O O Nd Te Nd O O Nd Te Nd O O Nd Te Nd O O Nd Te Nd O O Nd Te Nd O O Nd Te Nd O O Nd Te Nd O Ti C Ti C Ti C Ti C Ti C Ti C Ti C Ti C Ti C Ti C Ti C Ti C Ti C Ti C Ti C Ti C Ti C Ti C Ti C Ti C Ti C Ti C Ti C Ti C Ti C Ti C Ti C Ti C Ti C Ti C Ti C Ti C Ti C Ti C Ti C Ti C Ti C Ti C Ti C Ti C Ti C Ti C Ti C Ti C Ti C Ti C Ti C Ti C Ti C Ti C Ti C Ti C Ti C Ti C Ti C Ti C Ti C Ti C Ti C Ti C Ti C Ti C Ti C Ti C Ti C Ti C Ti C Ti C Ti C Ti C Ti C Ti C", "substrate_atoms": 105, "positions_from_the_learned_potential_A": [[0.0, -4.86, 6.78], [-0.0, -7.12, 7.49], [-0.01, -1.06, 7.47], [-2.03, -3.98, 7.5], [-2.02, -6.2, 8.25], [0.0, -7.54, 9.76], [4.04, -9.84, 10.39], [0.0, -3.83, 10.46], [-2.02, -6.67, 10.61], [0.0, -0.09, 11.25], [4.05, -10.31, 12.77], [-2.02, -3.7, 13.44], [0.0, -6.58, 13.5], [-0.0, -0.62, 13.57], [0.0, -2.85, 14.24], [-2.02, -4.24, 15.71], [-2.02, -6.48, 16.38], [4.05, -9.36, 16.45], [-0.0, -3.39, 16.51], [0.0, -5.63, 17.18], [-2.02, -7.02, 18.65], [0.0, -0.41, 19.32], [-2.02, -3.29, 19.39], [-0.0, -6.17, 19.45], [0.0, -8.4, 20.12], [0.0, -0.93, 21.64], [-0.01, -3.19, 22.33], [-2.02, -6.05, 22.36], [4.04, -8.86, 22.48], [4.05, -11.11, 23.15], [-0.05, -3.67, 24.62], [-0.07, -6.01, 25.3], [-2.02, -8.82, 25.3], [4.05, -11.59, 25.47], [-2.02, -5.06, 26.11], [-2.02, -13.7, 6.78], [4.04, -7.12, 7.49], [-2.03, -9.9, 7.47], [2.02, -3.98, 7.5], [2.02, -6.2, 8.25], [4.05, -7.54, 9.76], [-4.05, -9.84, 10.39], [-2.02, -12.67, 10.46], [2.02, -6.67, 10.61], [-2.02, -8.93, 11.25], [-4.05, -10.31, 12.77], [2.02, -3.7, 13.44], [4.05, -6.58, 13.5], [-2.02, -9.46, 13.57], [-2.02, -11.69, 14.24], [2.02, -4.24, 15.71], [2.02, -6.48, 16.38], [-4.05, -9.36, 16.45], [-2.02, -12.23, 16.51], [-2.02, -14.47, 17.18], [2.02, -7.02, 18.65], [-2.02, -9.25, 19.32], [2.02, -3.29, 19.39], [4.05, -6.17, 19.45], [4.05, -8.4, 20.12], [-2.02, -9.81, 21.63], [-2.02, -12.07, 22.38], [2.03, -6.04, 22.41], [-4.04, -8.92, 22.47], [-4.03, -11.19, 23.17], [-2.02, -12.63, 24.8], [4.05, -5.98, 25.59], [1.94, -8.73, 25.35], [-4.09, -11.7, 25.51], [1.8, -5.12, 26.14], [2.02, -13.7, 6.78], [-4.05, -7.12, 7.49], [2.02, -9.9, 7.47], [-0.0, -12.82, 7.5], [-0.0, -15.04, 8.25], [-4.04, -7.54, 9.76], [-0.0, -9.84, 10.39], [2.02, -12.67, 10.46], [-0.0, -15.52, 10.61], [2.02, -8.93, 11.25], [0.0, -10.31, 12.77], [0.0, -12.54, 13.44], [-4.05, -6.58, 13.5], [2.02, -9.46, 13.57], [2.02, -11.69, 14.24], [0.0, -13.08, 15.71], [0.0, -15.32, 16.38], [-0.0, -9.36, 16.45], [2.02, -12.23, 16.51], [2.02, -14.47, 17.18], [-0.0, -15.86, 18.65], [2.02, -9.25, 19.32], [0.0, -12.13, 19.39], [-4.05, -6.17, 19.45], [-4.05, -8.4, 20.12], [2.03, -9.77, 21.64], [2.03, -12.03, 22.33], [-0.01, -14.88, 22.41], [-0.01, -8.91, 22.47], [-0.01, -11.18, 23.17], [2.08, -12.52, 24.62], [-3.97, -6.02, 25.3], [-5.98, -8.73, 25.35], [0.04, -11.7, 25.51], [0.23, -13.96, 26.14], [2.52, -12.48, 39.19], [-2.03, -5.11, 39.3], [-2.03, -5.11, 37.08], [2.52, -12.48, 37.1], [2.52, -12.48, 34.91], [-2.03, -5.12, 34.93], [-2.03, -5.13, 32.72], [2.53, -12.49, 32.73], [2.53, -12.53, 30.57], [-2.03, -5.13, 30.48], [-2.02, -5.1, 28.13], [2.5, -12.46, 28.24], [5.56, -9.54, 39.19], [1.01, -2.17, 39.3], [1.01, -2.16, 37.08], [5.56, -9.54, 37.1], [5.56, -9.53, 34.91], [1.01, -2.17, 34.93], [1.01, -2.17, 32.75], [5.56, -9.54, 32.75], [5.56, -9.53, 30.62], [1.0, -2.17, 30.59], [0.98, -2.15, 28.56], [5.53, -9.56, 28.47], [2.52, -9.54, 39.19], [4.04, -11.01, 39.3], [4.04, -11.01, 37.08], [2.52, -9.54, 37.1], [2.52, -9.53, 34.91], [4.04, -11.01, 34.93], [4.04, -11.02, 32.75], [2.52, -9.54, 32.75], [2.52, -9.53, 30.63], [4.04, -11.03, 30.61], [4.04, -11.0, 28.6], [2.55, -9.56, 28.48], [-0.51, -9.54, 39.19], [1.01, -11.01, 39.3], [1.01, -11.01, 37.08], [-0.51, -9.54, 37.1], [-0.51, -9.53, 34.91], [1.01, -11.01, 34.93], [1.01, -11.01, 32.75], [-0.51, -9.53, 32.73], [-0.51, -9.5, 30.57], [1.01, -11.01, 30.59], [1.03, -10.99, 28.57], [-0.48, -9.55, 28.35], [-0.51, -15.43, 39.19], [-5.06, -8.06, 39.3], [-5.06, -8.06, 37.08], [-0.51, -15.43, 37.1], [-0.51, -15.43, 34.91], [-5.06, -8.06, 34.93], [-5.05, -8.05, 32.74], [-0.51, -15.43, 32.74], [-0.49, -15.43, 30.58], [-5.06, -8.05, 30.52], [-5.12, -8.09, 28.36], [-0.58, -15.44, 28.38], [2.52, -6.59, 39.19], [4.04, -8.06, 39.3], [4.04, -8.06, 37.08], [2.52, -6.59, 37.1], [2.52, -6.59, 34.91], [4.04, -8.06, 34.93], [4.04, -8.06, 32.75], [2.52, -6.59, 32.74], [2.5, -6.59, 30.58], [4.04, -8.06, 30.6], [4.04, -8.08, 28.54], [2.59, -6.59, 28.39], [-0.51, -6.59, 39.19], [1.01, -8.06, 39.3], [1.01, -8.06, 37.08], [-0.51, -6.59, 37.1], [-0.51, -6.59, 34.91], [1.01, -8.06, 34.93], [0.99, -8.05, 32.74], [-0.52, -6.59, 32.71], [-0.52, -6.58, 30.48], [1.0, -8.05, 30.52], [1.06, -8.09, 28.36], [-0.46, -6.6, 28.16], [-0.51, -12.48, 39.19], [1.01, -13.96, 39.3], [1.01, -13.95, 37.08], [-0.51, -12.48, 37.1], [-0.51, -12.48, 34.91], [1.01, -13.96, 34.93], [1.02, -13.96, 32.73], [-0.51, -12.48, 32.74], [-0.49, -12.48, 30.61], [1.01, -13.96, 30.51], [0.9, -13.94, 28.27], [-0.54, -12.44, 28.39], [-3.54, -12.48, 39.19], [-2.03, -13.96, 39.3], [-2.03, -13.95, 37.08], [-3.54, -12.48, 37.1], [-3.54, -12.48, 34.91], [-2.03, -13.96, 34.93], [-2.03, -13.95, 32.76], [-3.55, -12.48, 32.74], [-3.56, -12.47, 30.61], [-2.03, -13.95, 30.6], [-2.03, -13.93, 28.61], [-3.52, -12.43, 28.39], [-0.51, -3.64, 39.19], [1.01, -5.11, 39.3], [1.01, -5.11, 37.08], [-0.51, -3.64, 37.1], [-0.51, -3.64, 34.91], [1.01, -5.12, 34.93], [1.0, -5.12, 32.73], [-0.51, -3.65, 32.73], [-0.51, -3.68, 30.57], [1.01, -5.12, 30.51], [1.11, -5.1, 28.28], [-0.49, -3.62, 28.24], [-3.54, -9.54, 39.19], [-2.03, -11.01, 39.3], [-2.03, -11.01, 37.08], [-3.54, -9.54, 37.1], [-3.54, -9.53, 34.91], [-2.03, -11.01, 34.93], [-2.03, -11.0, 32.75], [-3.54, -9.53, 32.73], [-3.54, -9.5, 30.57], [-2.03, -11.0, 30.58], [-2.03, -10.99, 28.53], [-3.58, -9.55, 28.35], [-3.54, -6.59, 39.19], [-2.03, -8.06, 39.3], [-2.03, -8.06, 37.08], [-3.54, -6.59, 37.1], [-3.54, -6.59, 34.91], [-2.03, -8.06, 34.93], [-2.03, -8.05, 32.72], [-3.54, -6.59, 32.71], [-3.54, -6.57, 30.48], [-2.03, -8.05, 30.46], [-2.03, -8.09, 28.26], [-3.6, -6.6, 28.16]], "relaxed_positions_A": [[0.0, -4.86, 6.78], [-0.0, -7.12, 7.49], [-0.01, -1.06, 7.47], [-2.03, -3.98, 7.5], [-2.02, -6.2, 8.25], [0.0, -7.54, 9.76], [4.04, -9.84, 10.39], [0.0, -3.83, 10.46], [-2.02, -6.67, 10.61], [0.0, -0.09, 11.25], [4.05, -10.31, 12.77], [-2.02, -3.7, 13.44], [0.0, -6.58, 13.5], [0.0, -0.62, 13.57], [0.0, -2.85, 14.24], [-2.02, -4.24, 15.71], [-2.02, -6.48, 16.38], [4.05, -9.36, 16.45], [0.0, -3.39, 16.51], [0.0, -5.63, 17.18], [-2.02, -7.02, 18.65], [0.0, -0.41, 19.32], [-2.02, -3.29, 19.39], [0.0, -6.17, 19.45], [0.0, -8.4, 20.12], [0.0, -0.97, 21.59], [-0.0, -3.21, 22.28], [-2.02, -6.08, 22.35], [4.05, -8.94, 22.41], [4.05, -11.17, 23.08], [-0.04, -3.76, 24.55], [-0.07, -6.06, 25.25], [-2.02, -8.91, 25.22], [4.05, -11.7, 25.33], [-2.02, -5.1, 26.05], [-2.02, -13.7, 6.78], [4.04, -7.12, 7.49], [-2.03, -9.9, 7.47], [2.02, -3.98, 7.5], [2.02, -6.2, 8.25], [4.05, -7.54, 9.76], [-4.05, -9.84, 10.39], [-2.02, -12.67, 10.46], [2.02, -6.67, 10.61], [-2.02, -8.93, 11.25], [-4.05, -10.31, 12.77], [2.02, -3.7, 13.44], [4.05, -6.58, 13.5], [-2.02, -9.46, 13.57], [-2.02, -11.69, 14.24], [2.02, -4.24, 15.71], [2.02, -6.48, 16.38], [-4.05, -9.36, 16.45], [-2.02, -12.23, 16.51], [-2.02, -14.47, 17.18], [2.02, -7.02, 18.65], [-2.02, -9.25, 19.32], [2.02, -3.29, 19.39], [4.05, -6.17, 19.45], [4.05, -8.4, 20.12], [-2.02, -9.85, 21.59], [-2.02, -12.07, 22.31], [2.04, -6.06, 22.39], [-4.04, -8.98, 22.41], [-4.03, -11.24, 23.1], [-2.02, -12.69, 24.68], [4.05, -6.03, 25.41], [1.95, -8.82, 25.23], [-4.08, -11.81, 25.37], [1.84, -5.17, 26.07], [2.02, -13.7, 6.78], [-4.05, -7.12, 7.49], [2.02, -9.9, 7.47], [-0.0, -12.82, 7.5], [-0.0, -15.04, 8.25], [-4.04, -7.54, 9.76], [-0.0, -9.84, 10.39], [2.02, -12.67, 10.46], [-0.0, -15.52, 10.61], [2.02, -8.93, 11.25], [0.0, -10.31, 12.77], [0.0, -12.54, 13.44], [-4.05, -6.58, 13.5], [2.02, -9.46, 13.57], [2.02, -11.69, 14.24], [0.0, -13.08, 15.71], [0.0, -15.32, 16.38], [0.0, -9.36, 16.45], [2.02, -12.23, 16.51], [2.02, -14.47, 17.18], [0.0, -15.86, 18.65], [2.02, -9.25, 19.32], [0.0, -12.13, 19.39], [-4.05, -6.17, 19.45], [-4.05, -8.4, 20.12], [2.02, -9.81, 21.59], [2.03, -12.05, 22.28], [-0.01, -14.91, 22.39], [-0.0, -8.98, 22.41], [-0.01, -11.24, 23.1], [2.07, -12.6, 24.55], [-3.97, -6.06, 25.25], [-5.99, -8.82, 25.23], [0.04, -11.8, 25.37], [0.19, -14.01, 26.08], [2.52, -12.45, 39.15], [-2.03, -5.08, 39.26], [-2.03, -5.08, 37.04], [2.52, -12.45, 37.06], [2.52, -12.44, 34.87], [-2.03, -5.08, 34.88], [-2.03, -5.09, 32.69], [2.53, -12.46, 32.68], [2.53, -12.48, 30.54], [-2.03, -5.09, 30.43], [-2.03, -5.08, 28.04], [2.5, -12.41, 28.15], [5.56, -9.5, 39.15], [1.01, -2.13, 39.26], [1.01, -2.13, 37.04], [5.56, -9.5, 37.06], [5.56, -9.5, 34.87], [1.01, -2.13, 34.88], [1.01, -2.13, 32.71], [5.56, -9.5, 32.7], [5.56, -9.49, 30.59], [1.0, -2.14, 30.53], [0.99, -2.11, 28.48], [5.52, -9.53, 28.4], [2.52, -9.5, 39.15], [4.04, -10.97, 39.26], [4.04, -10.97, 37.04], [2.52, -9.5, 37.06], [2.52, -9.5, 34.87], [4.04, -10.97, 34.88], [4.04, -10.98, 32.72], [2.52, -9.5, 32.7], [2.52, -9.49, 30.59], [4.04, -11.0, 30.54], [4.04, -10.97, 28.53], [2.56, -9.53, 28.4], [-0.51, -9.5, 39.15], [1.01, -10.97, 39.26], [1.01, -10.97, 37.04], [-0.51, -9.5, 37.06], [-0.51, -9.5, 34.87], [1.01, -10.97, 34.88], [1.01, -10.97, 32.71], [-0.51, -9.49, 32.68], [-0.52, -9.48, 30.54], [1.01, -10.98, 30.53], [1.03, -10.96, 28.48], [-0.48, -9.51, 28.31], [-0.51, -15.39, 39.15], [-5.06, -8.02, 39.26], [-5.06, -8.02, 37.04], [-0.51, -15.39, 37.06], [-0.51, -15.39, 34.87], [-5.06, -8.03, 34.88], [-5.05, -8.02, 32.7], [-0.51, -15.39, 32.69], [-0.49, -15.39, 30.55], [-5.06, -8.01, 30.48], [-5.11, -8.05, 28.34], [-0.58, -15.41, 28.33], [2.52, -6.55, 39.15], [4.04, -8.02, 39.26], [4.04, -8.02, 37.04], [2.52, -6.55, 37.06], [2.52, -6.55, 34.87], [4.04, -8.03, 34.88], [4.04, -8.02, 32.71], [2.52, -6.55, 32.69], [2.5, -6.55, 30.55], [4.04, -8.03, 30.55], [4.04, -8.04, 28.48], [2.59, -6.57, 28.33], [-0.51, -6.55, 39.15], [1.01, -8.02, 39.26], [1.01, -8.02, 37.04], [-0.51, -6.55, 37.06], [-0.51, -6.55, 34.87], [1.01, -8.03, 34.88], [0.99, -8.02, 32.7], [-0.51, -6.55, 32.66], [-0.52, -6.53, 30.46], [1.0, -8.01, 30.48], [1.05, -8.05, 28.35], [-0.45, -6.56, 28.09], [-0.51, -12.45, 39.15], [1.01, -13.92, 39.26], [1.01, -13.92, 37.04], [-0.51, -12.45, 37.06], [-0.51, -12.44, 34.87], [1.01, -13.92, 34.88], [1.01, -13.92, 32.7], [-0.51, -12.44, 32.69], [-0.49, -12.44, 30.56], [1.01, -13.92, 30.45], [0.92, -13.92, 28.2], [-0.53, -12.39, 28.29], [-3.54, -12.45, 39.15], [-2.03, -13.92, 39.26], [-2.03, -13.92, 37.04], [-3.54, -12.45, 37.06], [-3.54, -12.44, 34.87], [-2.03, -13.92, 34.88], [-2.03, -13.92, 32.72], [-3.55, -12.44, 32.69], [-3.56, -12.44, 30.56], [-2.03, -13.91, 30.53], [-2.03, -13.9, 28.53], [-3.52, -12.39, 28.29], [-0.51, -3.6, 39.15], [1.01, -5.08, 39.26], [1.01, -5.08, 37.04], [-0.51, -3.6, 37.06], [-0.51, -3.6, 34.87], [1.01, -5.08, 34.88], [1.0, -5.08, 32.7], [-0.51, -3.61, 32.68], [-0.51, -3.64, 30.54], [1.0, -5.08, 30.45], [1.1, -5.07, 28.21], [-0.49, -3.57, 28.15], [-3.54, -9.5, 39.15], [-2.03, -10.97, 39.26], [-2.03, -10.97, 37.04], [-3.54, -9.5, 37.06], [-3.54, -9.5, 34.87], [-2.03, -10.97, 34.88], [-2.03, -10.97, 32.7], [-3.54, -9.49, 32.68], [-3.54, -9.48, 30.54], [-2.03, -10.96, 30.52], [-2.03, -10.95, 28.44], [-3.58, -9.51, 28.3], [-3.54, -6.55, 39.15], [-2.03, -8.02, 39.26], [-2.03, -8.02, 37.04], [-3.54, -6.55, 37.06], [-3.54, -6.55, 34.87], [-2.03, -8.03, 34.88], [-2.03, -8.01, 32.69], [-3.54, -6.55, 32.66], [-3.54, -6.53, 30.46], [-2.03, -8.0, 30.42], [-2.03, -8.05, 28.25], [-3.6, -6.56, 28.08]], "largest_force_eV_per_A": 0.072}, "notes_on_the_results": {"known_limit": "Against measurements of liquid metals on crystals with a gap, this method's works of separation did worse than predicting no change. They are those of ideal, clean faces, and can be many times the measured ones, above all on diamond, SiC and nitrides. "}, "run_times": ["structure search with the learned potential PET-MAD and D3 (249 atoms): 263 s on 16 vCPUs (AMD EPYC).", "r²SCAN+rVV10 potentials and edges of a bulk crystal in our DFT code (5 atoms): 9 s on 16 vCPUs (Intel Xeon).", "HSE06 band edges of a bulk crystal in our DFT code (5 atoms): 28 s on 16 vCPUs (AMD EPYC).", "r²SCAN+rVV10 relaxation of a slab in our DFT code, 3 runs (105 to 249 atoms): 221 to 585 s each on 16 vCPUs (Intel Xeon).", "r²SCAN+rVV10 single point of a slab in our DFT code (249 atoms): 509 s on 60 vCPUs (AMD EPYC).", "r²SCAN+rVV10 single point of a slab in our DFT code, 2 runs (105 to 144 atoms): 167 to 680 s each on 16 vCPUs (Intel Xeon)."]}